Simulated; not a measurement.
{"material": "amorphous Si₅₂Y₄₂Al₆ oxynitride with 12% N", "family": "silicate, aluminate and oxynitride glasses", "design": {"Al": 6, "Mg": 0, "Sr": 0, "La": 0, "Y": 42, "Sc": 0, "Ta": 0, "Ti": 0, "nitrogen": 12}, "nominal_atomic_percent": {"Si": 19.55, "Y": 15.79, "Al": 2.25, "O": 54.92, "N": 7.49}, "method": "One small cell of this glass, which a learned potential quenched from the melt. r²SCAN in the DFT code relaxed the atoms without spin, in a cell whose volume the potential had set, and HSE06 was run on the result. A gap lies between a cell's highest filled and lowest empty levels at Γ, so tail and defect states count. The formation energy is from the elements' crystals and O₂ and N₂ molecules, with no correction. The quench is many orders of magnitude faster than any real melt's, and the glass has no hydrogen or pores, so a deposited film may be denser or lighter. This composition may crystallise, unmix or lose nitrogen when it is really melted.", "check_against_measurements": "None of these values has been checked against measurements.", "atoms_in_the_cell": {"Al": 2, "N": 6, "O": 44, "Si": 16, "Y": 12}, "shows_crystalline_order": false, "formation_energy_ev_per_atom": -3.049, "r2scan_gap_ev": 3.734, "hse06_gap_ev": 4.63, "relaxation": {"converged": true, "steps": 6, "energy_change_ev": -0.134, "largest_force_left_ev_per_angstrom": 0.045}, "structure_from_the_learned_potential": {"cubic_cell_side_angstrom": 10.189, "positions_angstrom": {"Al": [[2.092, 5.062, 0.223], [1.518, 2.338, 3.363]], "N": [[9.151, 9.962, 9.343], [4.796, 9.828, 8.003], [2.895, 0.562, 9.957], [1.025, 2.291, 5.246], [8.73, 5.441, 5.78], [3.163, 3.61, 10.175]], "O": [[5.329, 7.39, 9.318], [4.691, 1.845, 1.513], [0.391, 4.713, 0.611], [7.496, 1.707, 8.436], [2.936, 5.947, 1.522], [3.951, 2.707, 5.681], [8.419, 2.77, 5.651], [5.345, 7.313, 6.699], [1.504, 6.498, 3.491], [7.697, 7.928, 5.149], [5.201, 2.484, 9.073], [2.282, 8.799, 8.143], [6.659, 9.687, 0.345], [6.819, 4.193, 4.0], [9.689, 1.022, 7.109], [9.198, 9.569, 2.225], [1.966, 1.991, 1.641], [0.925, 8.24, 0.105], [0.016, 7.494, 7.789], [10.018, 1.749, 2.785], [7.263, 8.461, 8.166], [5.875, 4.68, 0.18], [8.711, 6.368, 3.156], [10.157, 7.705, 5.03], [2.516, 8.642, 4.815], [2.017, 6.326, 6.094], [7.288, 1.213, 2.732], [4.614, 4.962, 8.226], [1.829, 6.148, 8.983], [2.133, 3.83, 7.079], [8.87, 4.711, 8.769], [8.133, 3.615, 0.938], [5.95, 7.273, 2.517], [1.643, 9.196, 2.412], [2.785, 1.011, 3.859], [8.279, 7.49, 0.315], [9.863, 2.376, 9.525], [2.368, 3.955, 3.372], [4.002, 5.936, 4.098], [9.085, 0.434, 4.759], [6.426, 4.218, 6.599], [5.756, 0.234, 5.244], [4.297, 9.4, 3.01], [2.667, 1.108, 7.252]], "Si": [[2.734, 9.626, 3.488], [9.359, 3.896, 10.114], [8.744, 6.746, 4.732], [2.388, 2.413, 6.299], [3.254, 2.009, 0.633], [3.169, 10.182, 8.389], [4.647, 3.971, 9.501], [7.897, 8.888, 9.776], [1.577, 7.304, 4.917], [7.593, 4.194, 5.442], [1.28, 7.705, 8.823], [2.802, 5.48, 3.083], [5.512, 8.332, 7.989], [9.681, 1.756, 5.6], [8.799, 0.699, 3.099], [9.022, 1.266, 8.613]], "Y": [[10.088, 7.579, 1.898], [6.751, 5.681, 8.387], [9.005, 8.971, 6.705], [5.56, 8.201, 4.578], [5.637, 1.572, 7.099], [3.961, 5.018, 6.182], [4.968, 8.408, 1.047], [6.931, 5.356, 2.144], [6.694, 1.813, 0.506], [0.402, 5.242, 7.284], [5.055, 1.541, 3.732], [0.752, 0.312, 0.789]]}}, "structure_relaxed_by_dft": {"cubic_cell_side_angstrom": 10.189, "positions_angstrom": {"Al": [[2.104, 5.064, 0.235], [1.507, 2.368, 3.357]], "N": [[9.138, 9.896, 9.318], [4.772, 9.82, 8.01], [2.848, 0.63, 9.923], [1.023, 2.279, 5.24], [8.776, 5.452, 5.783], [3.195, 3.637, 10.169]], "O": [[5.265, 7.382, 9.324], [4.685, 1.858, 1.498], [0.421, 4.623, 0.58], [7.49, 1.651, 8.416], [2.923, 5.969, 1.537], [3.968, 2.708, 5.669], [8.425, 2.775, 5.631], [5.324, 7.297, 6.704], [1.48, 6.554, 3.496], [7.69, 7.913, 5.185], [5.243, 2.513, 9.071], [2.255, 8.814, 8.149], [6.645, 9.63, 0.344], [6.912, 4.256, 3.959], [9.687, 1.0, 7.098], [9.126, 9.577, 2.213], [1.977, 2.02, 1.65], [0.959, 8.256, 0.143], [0.01, 7.49, 7.833], [10.007, 1.744, 2.762], [7.224, 8.415, 8.17], [5.9, 4.708, 0.175], [8.745, 6.41, 3.17], [10.156, 7.749, 5.065], [2.513, 8.67, 4.83], [2.004, 6.345, 6.098], [7.271, 1.235, 2.747], [4.649, 4.97, 8.218], [1.834, 6.168, 9.009], [2.153, 3.829, 7.063], [8.887, 4.658, 8.748], [8.155, 3.551, 0.911], [5.996, 7.239, 2.55], [1.595, 9.256, 2.453], [2.81, 1.035, 3.845], [8.263, 7.439, 0.312], [9.867, 2.298, 9.519], [2.321, 4.007, 3.389], [3.97, 5.987, 4.11], [9.054, 0.438, 4.752], [6.442, 4.235, 6.552], [5.774, 0.214, 5.249], [4.28, 9.364, 3.024], [2.675, 1.117, 7.237]], "Si": [[2.723, 9.65, 3.499], [9.374, 3.835, 10.088], [8.771, 6.769, 4.745], [2.402, 2.411, 6.282], [3.245, 2.042, 0.627], [3.148, 0.005, 8.387], [4.679, 3.987, 9.497], [7.874, 8.837, 9.775], [1.576, 7.337, 4.931], [7.633, 4.216, 5.423], [1.28, 7.717, 8.858], [2.77, 5.526, 3.102], [5.467, 8.309, 8.001], [9.677, 1.744, 5.594], [8.782, 0.71, 3.094], [9.012, 1.207, 8.604]], "Y": [[10.084, 7.652, 1.913], [6.773, 5.657, 8.352], [8.994, 8.959, 6.75], [5.532, 8.17, 4.587], [5.624, 1.548, 7.1], [3.94, 5.037, 6.184], [4.969, 8.316, 1.09], [7.053, 5.364, 2.092], [6.674, 1.765, 0.487], [0.408, 5.243, 7.287], [5.071, 1.505, 3.716], [0.761, 0.373, 0.79]]}}, "run_times": ["a learned potential's quench at 7 K/ps in LAMMPS, 4 melts to a run, 4 runs (399 atoms): 3,751 to 3,900 s each on 4 vCPUs (AMD EPYC).", "a learned potential's quench of 6 small cells in LAMMPS (80 atoms): 214 s on 4 vCPUs (AMD EPYC).", "r²SCAN relaxation, 6 runs (77 to 80 atoms): 21 to 57 s each on 16 vCPUs (AMD EPYC, Intel Xeon).", "r²SCAN single point, 6 runs (77 to 80 atoms): 7 to 15 s each on 16 vCPUs (AMD EPYC, Intel Xeon).", "HSE06 single point, 6 runs (77 to 80 atoms): 12 to 33 s each on 16 vCPUs (AMD EPYC, Intel Xeon)."]}